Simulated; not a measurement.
{"formula": "Na2Cr2As2H", "space_group": "I4/mmm", "property": "plasma frequency and Fermi velocity", "method": {"name": "r²SCAN", "program": "The DFT code and BoltzTraP2 26.3.1", "known_error": "In our tests on 28 metals, its plasma frequencies missed the measured ones by 13% in the median and were mostly too high, most of all in the magnets Fe and FeSn, at 1.7 and 2.6 times the measured."}, "notes": ["BoltzTraP2 interpolated the bands from 10999 irreducible k-points. The sums over the Fermi surface are at 300 K, without spin–orbit coupling. The plasma frequency is Drude's, unscreened. All electrons are taken to have one mean free path λ, which isn't calculated. Correlations that make electrons heavier are left out.", "These are the figures of the magnetic order that is given, and can change much with that order.", "The remaining notes are on the crystal's structure and ground state.", "r²SCAN can give a metal moments that are too large, or that the real one lacks, and can choose the wrong order."], "caution": "Some of these results are doubtful; see the notes after them.", "values": {"plasma_frequency_eV": 2.76, "rms_fermi_velocity_1e5_m_per_s": 6.72, "resistivity_times_mean_free_path_1e-16_ohm_m2": 43.5, "lowest_plasma_frequency_eV": 0.05, "highest_plasma_frequency_eV": 3.38, "resistivity_times_mean_free_path_along_best_axis_1e-16_ohm_m2": 29.0, "resistivity_times_mean_free_path_along_worst_axis_1e-16_ohm_m2": null}, "structure": {"cell": {"a": 3.963, "c": 14.792}, "sites": [["Na", "4e", 0, 0, 0.1784], ["Cr", "4c", 0, 0.5, 0], ["As", "4e", 0, 0, 0.387], ["H", "2a", 0, 0, 0]], "relaxed_in": "r²SCAN", "starting_structure": "a guess, made by putting other elements into another crystal's structure, and relaxing or resizing it with learned potentials"}, "ground_state": {"method": "r²SCAN", "program": "dft", "energy_above_hull_meV_per_atom": 0, "magnetic_order": "antiferromagnetic"}, "notes_on_the_results": {"notes": ["The plasma frequency is 3.38 eV in the ab plane and 0.05 along c, with a root mean square of 2.76. On their own k-mesh, these sums have 0.11 states per eV and atom at the Fermi level.", "The resistivity times λ is 29.0 × 10⁻¹⁶ Ω m² in the ab plane and over 100000 along c, with a harmonic mean of 43.5. A product of over 999 isn't given as a value, since it is only rough, and the k-mesh's noise can make it far too low.", "A plasma frequency under 0.2 eV may be mostly the k-mesh's noise."]}, "run_times": {"this_property": ["r²SCAN single point with band energies, 29 runs (14 atoms, 392 k-points, spin-polarised): from 8 s (bands at 45 k-points) to 41 s (bands at 917 k-points) on 16 vCPUs (AMD EPYC), summing to 14 min.", "BoltzTraP2, band interpolation and Boltzmann transport, 5 runs (14 atoms, 6 bands): from 4 s (45 irreducible k-points) to 15 s (1,500 irreducible k-points) on 4 vCPUs (AMD EPYC), summing to 34 s.", "BoltzTraP2, band interpolation and Boltzmann transport, 2 runs (14 atoms, 6 bands): 75 s (4,075 irreducible k-points) and 10 min (10,999 irreducible k-points) on 32 vCPUs.", "Together these used 9.8 vCPU-hours."]}}